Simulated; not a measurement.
{"formula": "CmHTe", "space_group": "P-6m2", "property": "effective masses", "method": {"name": "r²SCAN without spin–orbit coupling or phonons, as the bare bands' conductivity masses, averaged over each edge's carriers at 300 K", "program": "The DFT code and BoltzTraP2 26.3.1", "known_error": "We have no test on magnets or on f bands, whose masses depend strongly on the functional."}, "notes": ["A carrier's mass is the harmonic mean over directions.", "The distance to the next band is the least at one k-point, among the states within 0.1 eV of the edge.", "The moments are held in their order, which a real crystal may have lost at 300 K. Another order, even of nearly the same energy, can halve or double a heavy mass.", "The magnetic cell is 4 times as large as the crystal's primitive cell. That folds the bands, so the next band can be the same one, brought from another wavevector.", "In reality an actinide's 5f bands are much changed by spin–orbit coupling and by correlation, which are left out, so the figures for any edge that is made of them are only a rough guide.", "The remaining notes are on the crystal's structure and ground state.", "Nearly all the compounds of Cm from which the hull is built are copies of like elements' compounds, so a missing competing phase is likelier than usual.", "The gap in r²SCAN is typically 20 to 30% too narrow, by our tests.", "With spin–orbit coupling a gap in r²SCAN is usually too narrow, so it needn't be nearer the real one than the gap without.", "r²SCAN can choose the wrong magnetic order, or give one to a crystal that really has none."], "values": {"electron_mass_mₑ": 0.52, "electron_masses_by_direction_mₑ": {"in the ab plane": 0.41, "along c": 1.1}, "electron_density_of_states_mass_mₑ": 0.54, "effective_density_of_conduction_states_at_300_K_per_cm3": 9.8e+18, "distance_to_the_next_conduction_band_of_its_spin_eV": 0.21, "hole_mass_mₑ": 0.39, "hole_masses_by_direction_mₑ": {"in the ab plane": 0.28, "along c": 1.8}, "hole_density_of_states_mass_mₑ": 0.48, "effective_density_of_valence_states_at_300_K_per_cm3": 8.4e+18, "distance_to_the_next_valence_band_of_its_spin_eV": 0.26}, "structure": {"cell": {"a": 4.078, "c": 4.307}, "sites": [["Cm", "1a", 0, 0, 0], ["H", "1c", "1/3", "2/3", 0], ["Te", "1f", "2/3", "1/3", 0.5]], "relaxed_in": "r²SCAN", "starting_structure": "a guess, made by putting other elements into another crystal's structure, with its cell estimated from like compounds, by learned potentials and a fit to DFT's volumes"}, "ground_state": {"method": "r²SCAN", "program": "dft", "energy_above_hull_meV_per_atom": 0, "magnetic_order": "antiferromagnetic"}, "run_times": {"this_property": ["r²SCAN single point with band energies, 6 runs (12 atoms, 432 k-points, spin-polarised): from 99 s (bands at 45 k-points) to 4.6 min (bands at 320 k-points) on 16 vCPUs (Intel Xeon), summing to 19 min.", "BoltzTraP2, band interpolation and Boltzmann transport (12 atoms, 10 bands, 614 irreducible k-points): 19 s on 4 vCPUs (AMD EPYC).", "Together these used 5.0 vCPU-hours."]}}